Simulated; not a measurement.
{"series": "Competing phases: perovskite AGaO₃, stress-free", "what_changes": "A", "about": "These values are gathered from the members' own records, and the series may have further members that aren't given here. A pair of members is compared in the methods that have both. The methods disagree on it if two put it in opposite orders, each by more than any stated margin, and it's otherwise too close to tell if one is within that margin. Signs are counted likewise. A percentage is null where the mean size is within the margin. Agreement between methods doesn't show that they're right.", "quantities": [{"quantity": "the ilmenite-type phase's energy over the perovskite one's, in meV per formula unit", "methods_and_checks": ["DFT in VASP at 0 K, in small ordered cells, from structures that the learned potential PET-MAD proposed. Each functional has its own relaxations, but for HSE06, which is on the r²SCAN+rVV10 structures. For such cells it has no check against measurements."], "members": [{"member": "La", "note": "From some starts the learned potential relaxed the ilmenite-type cell into another structure, which it put about 374 meV per formula unit lower, so that cell is probably only metastable.", "r²SCAN+rVV10": 1197.1, "PBEsol": 1022.4, "LDA": 1139.2, "HSE06": 1039.3}, {"member": "Nd", "r²SCAN+rVV10": 1104.3, "PBEsol": 953.4, "LDA": 1059.2}], "agreement": {"margin": 1.5, "all methods": {"on_each_member's_sign": {"agree": 2, "disagree": 0}, "on_each_pair's_order": {"agree": 1, "disagree": 0}}, "PBEsol against r²SCAN+rVV10": {"on_each_member's_sign": {"agree": 2, "disagree": 0}, "on_each_pair's_order": {"agree": 1, "disagree": 0}, "mean_difference": -163.0, "mean_absolute_difference_as_percent_of_the_mean_size": 14.1, "mean_absolute_difference_in_changes_between_members_as_percent_of_their_mean_size": 25.6}, "LDA against r²SCAN+rVV10": {"on_each_member's_sign": {"agree": 2, "disagree": 0}, "on_each_pair's_order": {"agree": 1, "disagree": 0}, "mean_difference": -51.5, "mean_absolute_difference_as_percent_of_the_mean_size": 4.5, "mean_absolute_difference_in_changes_between_members_as_percent_of_their_mean_size": 13.8}}}, {"quantity": "the 4H hexagonal phase's energy over the perovskite one's, in meV per formula unit", "methods_and_checks": ["DFT in VASP at 0 K, in small ordered cells, from structures that the learned potential PET-MAD proposed. Each functional has its own relaxations, but for HSE06, which is on the r²SCAN+rVV10 structures. For such cells it has no check against measurements."], "members": [{"member": "La", "r²SCAN+rVV10": 428.5, "PBEsol": 406.1, "LDA": 441.2, "HSE06": 406.2}, {"member": "Nd", "r²SCAN+rVV10": 542.5, "PBEsol": 506.1, "LDA": 559.0, "HSE06": 518.6}], "agreement": {"margin": 1.5, "all methods": {"on_each_member's_sign": {"agree": 2, "disagree": 0}, "on_each_pair's_order": {"agree": 1, "disagree": 0}}, "PBEsol against r²SCAN+rVV10": {"on_each_member's_sign": {"agree": 2, "disagree": 0}, "on_each_pair's_order": {"agree": 1, "disagree": 0}, "mean_difference": -29.4, "mean_absolute_difference_as_percent_of_the_mean_size": 6.1, "mean_absolute_difference_in_changes_between_members_as_percent_of_their_mean_size": 12.3}, "LDA against r²SCAN+rVV10": {"on_each_member's_sign": {"agree": 2, "disagree": 0}, "on_each_pair's_order": {"agree": 1, "disagree": 0}, "mean_difference": 14.6, "mean_absolute_difference_as_percent_of_the_mean_size": 3.0, "mean_absolute_difference_in_changes_between_members_as_percent_of_their_mean_size": 3.3}, "HSE06 against r²SCAN+rVV10": {"on_each_member's_sign": {"agree": 2, "disagree": 0}, "on_each_pair's_order": {"agree": 1, "disagree": 0}, "mean_difference": -23.1, "mean_absolute_difference_as_percent_of_the_mean_size": 4.8, "mean_absolute_difference_in_changes_between_members_as_percent_of_their_mean_size": 1.4}}}]}